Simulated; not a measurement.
{"property": "segregation of a dopant, solute or vacancy to a planar fault", "host": "Ru", "host_structure": "hcp", "fault": "coherent twin boundary on (1 0 -1 2)", "guest": "As on a site of Ru", "series": ["Guests on sites of Ru at the coherent twin boundary on (1 0 -1 2) in hcp Ru"], "definition": "A segregation energy is that of the cell with the guest at a site, less that with it at the reference, 8.2 Å from the fault's middle. A negative one means that the fault binds the guest. The crystal is mirrored across the boundary.", "method": "r²SCAN, with plane waves and PAW, in a fixed periodic cell of 264 sites, in which the faults lie 17 Å apart and the guest 10.3 Å from its images. The learned potential PET-MAD, which knows no charge, relaxed 15 starts, with the guest or its neighbours pushed off each site. r²SCAN relaxed every atom, from each ideal site, keeping each start's symmetry. The plane waves faded out smoothly about a cutoff of 450 eV, with Gaussian smearing of 0.2 eV, and energies are taken to zero width. It was relaxed on 3×3×1 k-points, and its energy is on 6×6×2. The DFT code's search for lower electronic states ran on each final structure, on the coarser mesh, and included magnetic ones. PBEsol and RPBE repeated the main sites as single points on r²SCAN's structures, at 360 and 360 eV. The structures were scaled by 0.996 for PBEsol and 1.011 for RPBE, which brings the pure host to that functional's own volume. There is no spin–orbit coupling, and no vibration or temperature. Neighbours are listed out to 3.22 Å, or to 1.22 times the nearest one's distance if that is more.", "known_errors": "These segregation energies haven't been checked against measurements. Wider or longer cells, or denser k-meshes, moved the energies of ten substitutional solutes in nonmagnetic elemental metals by 0.005 eV (5%) on average, and at most by 0.02. Larger cells weren't tried in compounds. A search with three times the starts and no symmetry changed one of 13 cases drawn at random, none of them an interstitial, by over 0.01 eV. That was Ni in TiN, by 0.06, which can leave its site in several directions. A metal's expansion is an estimate, corrected by the finer mesh's stress and a guessed stiffness, and can differ by 0.05 Å from its relaxed structure's.", "doubts": ["Some of these results are doubtful; see the notes after them."], "segregation_energy_on_the_tighter_site_in_the_fault's_middle_plane_eV": {"r2SCAN": -1.06, "PBEsol": -1.071, "RPBE": -0.972}, "agreement": "The methods agree on the sign. They span 0.099, or 10% of their mean size.", "sites": [{"height_ang": 0.0, "segregation_energy_eV": {"r2SCAN": -1.06, "PBEsol": -1.071, "RPBE": -0.972}, "r2SCAN": {"without_the_guest": {"neighbours_ang": "4 Ru at 2.530, 1 Ru at 2.589, 4 Ru at 2.641, 2 Ru at 2.704", "bader_charge_e": -0.01}, "neighbours_ang": "4 Ru at 2.517, 4 Ru at 2.607, 1 Ru at 2.676, 2 Ru at 2.815", "move_off_the_site_ang": 0.06, "bader_charge_e": -0.12, "segregation_on_the_coarser_mesh_eV": -1.051}}, {"height_ang": 0.0, "segregation_energy_eV": {"r2SCAN": -0.058, "PBEsol": -0.064, "RPBE": -0.085}, "r2SCAN": {"without_the_guest": {"neighbours_ang": "1 Ru at 2.589, 4 Ru at 2.669, 2 Ru at 2.704, 4 Ru at 2.928, 2 Ru at 2.934", "bader_charge_e": 0.01}, "neighbours_ang": "1 Ru at 2.609, 4 Ru at 2.651, 2 Ru at 2.680, 2 Ru at 2.989, 4 Ru at 3.069", "move_off_the_site_ang": 0.14, "bader_charge_e": -0.14, "segregation_on_the_coarser_mesh_eV": -0.048}}, {"height_ang": -1.31, "segregation_energy_eV": {"r2SCAN": -0.241}, "r2SCAN": {"without_the_guest": {"neighbours_ang": "1 Ru at 2.619, 2 Ru at 2.641, 2 Ru at 2.647, 2 Ru at 2.669, 2 Ru at 2.704, 2 Ru at 2.715, 1 Ru at 2.802", "bader_charge_e": -0.01}, "neighbours_ang": "2 Ru at 2.585, 2 Ru at 2.629, 1 Ru at 2.634, 2 Ru at 2.676, 2 Ru at 2.768, 2 Ru at 2.846, 1 Ru at 3.062", "move_off_the_site_ang": 0.18, "bader_charge_e": -0.16, "segregation_on_the_coarser_mesh_eV": -0.248}}, {"height_ang": -7.66, "segregation_energy_eV": {"r2SCAN": 0.043}, "r2SCAN": {"without_the_guest": {"neighbours_ang": "3 Ru at 2.635, 2 Ru at 2.644, 1 Ru at 2.652, 4 Ru at 2.704, 2 Ru at 2.709", "bader_charge_e": 0.0}, "neighbours_ang": "3 Ru at 2.656, 2 Ru at 2.668, 1 Ru at 2.681, 4 Ru at 2.735, 2 Ru at 2.740", "move_off_the_site_ang": 0.0, "bader_charge_e": -0.16, "segregation_on_the_coarser_mesh_eV": 0.035}}, {"height_ang": -8.18, "role": "the reference", "stands_at_eV": 0.0, "r2SCAN": {"without_the_guest": {"neighbours_ang": "4 Ru at 2.637, 2 Ru at 2.654, 2 Ru at 2.697, 2 Ru at 2.704, 2 Ru at 2.709", "bader_charge_e": 0.0}, "neighbours_ang": "1 Ru at 2.653, 2 Ru at 2.660, 1 Ru at 2.665, 2 Ru at 2.682, 2 Ru at 2.726, 2 Ru at 2.738, 2 Ru at 2.744", "move_off_the_site_ang": 0.01, "bader_charge_e": -0.16}}], "relaxation_volume_at_the_reference_from_the_cell's_pressure_r2SCAN_ang3": 1.2, "clean_fault_r2SCAN": {"energy_mJ_per_m2": 981, "expansion_along_the_normal_ang": 0.09, "volume_for_each_site_ang3": 13.57}, "perfect_crystal_r2SCAN": {"space_group": "P6_3/mmc (194)", "unstrained_cell_to_which_the_indices_refer": {"a_ang": 2.704, "b_ang": 2.704, "c_ang": 4.263, "alpha": 90.0, "beta": 90.0, "gamma": 120.0}, "bulk_modulus_at_fixed_shape_and_sites_GPa": 338}, "structures_r2SCAN": {"about": "The atoms are those nearest the guest, in Å from it, with z along the fault's normal.", "cell_ang": [[8.113, -6.333, 0.0], [8.113, 6.333, 0.0], [0.0, 0.0, 34.85]], "at_a_height_of_0.0_ang": ["As 0.000 0.000 0.000", "Ru -1.350 -0.923 -1.913", "Ru -1.350 -0.923 1.913", "Ru 1.350 -0.923 -1.913", "Ru 1.350 -0.923 1.913", "Ru -1.357 1.790 -1.322", "Ru -1.357 1.790 1.322", "Ru 1.357 1.790 -1.322", "Ru 1.357 1.790 1.322", "Ru 0.000 -2.676 0.000", "Ru 2.815 -0.052 0.000", "Ru -2.815 -0.052 0.000", "Ru 0.000 0.816 -3.435", "Ru 0.000 0.816 3.435", "Ru 0.000 3.697 0.000", "Ru 2.693 -2.643 0.000", "Ru -2.693 -2.643 0.000", "Ru 0.000 -2.921 -2.893", "Ru 0.000 -2.921 2.893", "Ru -2.702 0.818 -3.445", "Ru -2.702 0.818 3.445", "Ru 2.702 0.818 -3.445", "Ru 2.702 0.818 3.445", "Ru 0.000 3.401 -2.915", "Ru 0.000 3.401 2.915", "Ru -2.706 3.689 0.000", "Ru 2.706 3.689 0.000", "Ru 4.068 -0.949 -1.967", "Ru 4.068 -0.949 1.967", "Ru -4.068 -0.949 -1.967"], "at_the_reference": ["As 0.000 0.000 0.000", "Ru 0.000 2.601 0.525", "Ru -1.360 0.870 2.114", "Ru 1.360 0.870 2.114", "Ru 0.000 -0.291 -2.649", "Ru 1.359 -2.039 -1.092", "Ru -1.359 -2.039 -1.092", "Ru 1.357 -1.766 1.572", "Ru -1.357 -1.766 1.572", "Ru 2.738 0.006 -0.015", "Ru -2.738 0.006 -0.015", "Ru -1.380 1.744 -1.608", "Ru 1.380 1.744 -1.608", "Ru 0.000 -0.871 3.647", "Ru -2.707 2.588 0.515", "Ru 2.707 2.588 0.515", "Ru 2.707 -0.284 -2.636", "Ru -2.707 -0.284 -2.636", "Ru 0.000 -3.757 0.513", "Ru 0.000 2.860 3.140", "Ru 0.000 -2.867 -3.163", "Ru 2.706 -0.869 3.648", "Ru -2.706 -0.869 3.648", "Ru -4.060 0.857 2.099", "Ru -1.351 4.319 -1.071", "Ru 1.351 4.319 -1.071", "Ru 4.060 0.857 2.099", "Ru 2.705 -3.752 0.512", "Ru -2.705 -3.752 0.512", "Ru 4.058 -2.024 -1.077"]}, "notes_on_the_results": {"doubts": ["The two farthest sites differ by 0.043 eV, or 4% of the largest energy near the fault, so the reference is that uncertain."]}, "run_times": ["r²SCAN relaxation of the perfect crystal, in the DFT code (2 atoms): 19 s on 8 vCPUs (AMD EPYC).", "a search of a boundary's structures on the learned potential PET-MAD (44 atoms): 78 s on 16 vCPUs (AMD EPYC).", "r²SCAN relaxation of a fault, with single points of it and of the perfect crystal, in the DFT code (44 atoms): 1,285 s on 16 vCPUs (AMD EPYC).", "a search of a guest's sites and forms on the learned potential PET-MAD (264 atoms): 64 s on 16 vCPUs (Intel Xeon).", "r²SCAN runs of the wide cell without a guest, in the DFT code, 2 runs (264 atoms): 378 to 813 s each on 16 vCPUs (AMD EPYC).", "r²SCAN relaxation and single point of a guest at one site, in the DFT code, 5 runs (264 atoms): 184 to 200 s each on one H200.", "PBEsol search for the perfect crystal's volume, in the DFT code (2 atoms): 7 s on 8 vCPUs (AMD EPYC).", "PBEsol single points on r²SCAN's structures, in the DFT code, 3 runs (264 atoms): 1,404 to 2,235 s each on 32 vCPUs (AMD EPYC).", "RPBE search for the perfect crystal's volume, in the DFT code (2 atoms): 9 s on 8 vCPUs (AMD EPYC).", "RPBE single points on r²SCAN's structures, in the DFT code, 3 runs (264 atoms): 2,213 to 3,018 s each on 32 vCPUs (AMD EPYC, Intel Xeon)."]}